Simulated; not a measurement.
{"material": "P6₃mc MoN(10-11) on Cmce BaSiN₂(010)", "family": "metals on semiconductors and insulators", "design": {"substrate": "BaSiN2", "film": "MoN", "fit": 1}, "method": "One abrupt interface between two stoichiometric slabs in vacuum, at 0 K, with the film strained to the substrate. Indices are on the axes of each space group's standard setting. Each crystal was relaxed beforehand in r²SCAN+rVV10 in VASP. The learned potential PET-MAD ranked its faces and endings, and with D3 chose the arrangement, and but for magnetic metals and some other magnets set the film's thinning and inner displacements and each slab's far face, which DFT holds as they are. r²SCAN+rVV10 in our DFT code (PAW, 480 eV, dipole correction) relaxed up to 6 Å on each side of the interface, and the same atoms of each slab alone, for up to three pairs of endings. The values are those of the pair with the highest work of separation less the cost of its two cuts, which is the potential's less what the bare slabs gain in DFT. Band edges are those of the unstrained bulk crystals in HSE06, plus any spin–orbit shift from r²SCAN in VASP, lined up by the atoms' potentials in each slab's middle, and followed to the interface along any field there.", "check_against_measurements": {"summary": "The barriers were compared with published measurements on 249 pairs, whatever face was measured and with a pair's two barriers related by its measured gap, and were 0.45 eV off for electrons and 0.53 for holes (root mean square), with the largest misses on wide gaps. Their differences between two substrates under one metal beat predicting none, though for electrons only narrowly without the gaps of over 5 eV, but those between two metals on one substrate didn't: they were 0.44 eV off against 0.38, though 70% of those measured at 0.2 eV or more had the right sign. The works were compared with those of 62 pairs, mostly from liquid drops on ceramics or glass and then raised by 28% (the median by which the solid metals' calculated surface energies exceed their liquids' measured surface tensions), and were 0.76 J/m² too high on average, most of all on nitrides, SiC and diamond, and their differences were worse than predicting none (1.04 against 0.54 J/m²). The dipole is unchecked. Where two metals' barriers were calculated to differ by 0.65 eV or more, the measured difference was typically a third of that, so a ranking of metals is the calculation's, and may not hold in real contacts. The 25 electron barriers that were calculated at 0.6 eV or less, with 1.5 eV or more for holes, were 0.5 eV too low on average. About a fifth of the library was added after this comparison: most of its magnets, ordered alloys and semimetals, every crystal of over 24 atoms, and those with Pr, Nd or a noble gas. Eleven electron barriers with those metals, seven of them Cr's, were then 0.77 eV off, or 0.43 without Cr on BN, which was 2.2 eV too low. Three more were stopped unfinished.", "properties": {"electron barrier": {"bar": "missed, with an error in a change of substrate of 0.63 eV, against a bar of 0.40 and 1.31 for predicting no change", "least_change_taken_as_resolved": "0.65 eV"}, "hole barrier": {"bar": "missed, with an error in a change of substrate of 0.80 eV, against a bar of 0.40 and 1.71 for predicting no change", "least_change_taken_as_resolved": "0.8 eV"}}, "failed": {"a barrier's change between two metals on one substrate": "an error of 0.44 eV, against a bar of 0.40 and 0.38 for predicting no change", "work of separation": "an error in a change of 1.04 J/m², against a bar of 0.45 and 0.54 for predicting no change"}}, "known_limit": "Against measurements of liquid metals on crystals with a gap, this method's works of separation did worse than predicting no change. They are those of ideal, clean faces, and can be many times the measured ones, above all on diamond, SiC and nitrides. Our DFT code often warns that a k-mesh, which is shifted off Γ, lacks the crystal's symmetry. For 107 bulk crystals with that warning, the HSE06 gaps were within 0.1 eV of VASP's. Its effect on the slabs is untested.", "warnings": ["Nothing tests how far the two crystals would react in time, or whether this interface could be grown. Other faces, endings or oxygen contents can give very different values."], "caution": "Some of these results are doubtful; see the notes after them.", "substrate": {"formula": "BaSiN2", "space_group": "Cmce", "lattice_lengths_A": [5.599, 11.371, 7.574], "face": "(010)", "cells_in_the_ending": 1, "outer_planes_before_relaxing": "Ba₂, N₄ at 0.7 Å, Si₂ at 1.3 Å, Si₂ at 2.4 Å", "on_the_relaxed_bare_face": "each element's outermost atom lies at a depth of 0.0 Å for Ba, 0.6 Å for N and 1.2 Å for Si", "hse06_gap_eV": 4.14, "r2scan_rvv10_gap_without_spin_orbit_coupling_eV": 3.4, "spin_orbit_coupling_included": true, "bare_ionisation_energy_eV": 2.33, "bare_electron_affinity_eV": -1.8}, "film": {"formula": "MoN", "space_group": "P6_3mc", "lattice_lengths_A": [5.733, 5.733, 5.637], "face": "(10-11)", "cells_in_the_ending": 1, "outer_planes_before_relaxing": "N₂, Mo₄N at 0.5 Å, N at 0.7 Å, Mo₄N₂ at 2.1 Å", "on_the_relaxed_bare_face": "each element's outermost atom lies at a depth of 0.0 Å for N and 0.4 Å for Mo", "note": "The lattice lengths are the unstrained crystal's, and the bare levels the strained film's.", "bare_work_function_eV": 3.87}, "fit": "2 cells of MoN(10-11) on 2 of BaSiN₂(010), with [1-210] along [100], in 84.8 Å² and 256 atoms; the film is strained by +0.8% and −2.3% in the plane and +0.9% along its normal", "values": {"electron_barrier_eV": 1.81, "hole_barrier_eV": 2.33, "work_of_separation_J_per_m2": 1.2, "shortest_distance_across_A": 2.41, "interface_dipole_eV": 3.87}, "standard_errors": {"electron_barrier_eV": 0.11, "hole_barrier_eV": 0.11, "interface_dipole_eV": 0.11}, "definitions": {"electron_barrier_eV": "The substrate's conduction edge less the Fermi level.", "hole_barrier_eV": "The Fermi level less the substrate's valence edge.", "work_of_separation_J_per_m2": "The energy to part the interface into two relaxed slabs, with the film still strained.", "shortest_distance_across_A": "The shortest distance between an atom of the substrate and one of the film.", "interface_dipole_eV": "How far joining raises the film's levels against the substrate's, from where a common vacuum level puts them.", "standard_errors": "Rough allowances for tied endings, a field in a slab, charge in r²SCAN's bands or a semimetal's gap on the k-mesh. They aren't statistical, and leave out the method's own error."}, "search": ["the learned potential PET-MAD, with D3's dispersion, relaxed 32 placings, and has a work of separation of 1.35 J/m² for this one", "BaSiN₂ ends, before relaxing and in one cell of its face, in Ba₂, N₄ at 0.7 Å, Si₂ at 1.3 Å, Si₂ at 2.4 Å", "MoN ends, before relaxing and in one cell of its face, in N₂, Mo₄N at 0.5 Å, N at 0.7 Å, Mo₄N₂ at 2.1 Å"], "other_endings": [], "bonding": "shortest distance across 2.41 Å (Mo–N, the film's atom first); contacts within 1.17 times their covalent radii and 0.7 Å of both atoms' shortest: Mo–N 4.7 per nm² at 2.41–2.43 Å, N–Ba 9.4 per nm² at 2.63–2.87 Å, Mo–Ba 4.7 per nm² at 2.95–3.09 Å", "structure": {"cell_A": [[5.599, 0.0, 0.0], [0.0, 15.148, 0.0], [0.0, 0.0, 50.4]], "symbols": "Ba Ba N N N N Si Si Si Si N N N N Ba Ba Ba Ba N N N N Si Si Si Si N N N N Ba Ba Ba Ba N N N N Si Si Si Si N N N N Ba Ba Ba Ba N N N N Si Si Si Si N N N N Ba Ba Ba Ba N N N N Si Si Si Si N N N N Ba Ba Ba Ba N N N N Si Si Si Si N N N N Ba Ba Ba Ba N N N N Si Si Si Si N N N N Ba Ba Ba Ba N N N N Si Si Si Si N N N N Ba Ba N N Mo Mo Mo Mo N N N N Mo Mo Mo Mo N N N N Mo Mo Mo Mo N N N N Mo Mo Mo Mo N N N N Mo Mo Mo Mo N N N N Mo Mo Mo Mo N N N N Mo Mo Mo Mo N N N N Mo Mo Mo Mo N N N N Mo Mo Mo Mo N N N N Mo Mo Mo Mo N N N N Mo Mo Mo Mo N N N N Mo Mo Mo Mo N N N N Mo Mo Mo Mo N N N N Mo Mo Mo Mo N N N N Mo Mo Mo Mo N N N N Mo Mo Mo Mo N N", "substrate_atoms": 128, "positions_from_the_learned_potential_A": [[2.8, 0.37, 7.16], [0.0, 3.43, 7.15], [2.8, 3.13, 7.87], [5.6, 0.67, 7.87], [1.4, 5.69, 7.96], [4.2, 5.69, 7.95], [2.8, 4.82, 8.43], [0.0, 6.56, 8.43], [2.8, 2.72, 9.6], [0.0, 1.09, 9.59], [4.2, 1.9, 10.16], [1.4, 1.9, 10.16], [2.8, 4.39, 10.17], [0.0, 6.99, 10.16], [2.8, 7.06, 10.89], [0.0, 4.32, 10.89], [0.0, 0.49, 12.84], [2.8, 3.3, 12.84], [0.0, 3.18, 13.55], [2.8, 0.61, 13.55], [4.2, 5.68, 13.6], [1.4, 5.68, 13.6], [0.0, 4.85, 14.15], [2.8, 6.51, 14.15], [5.6, 2.72, 15.27], [2.8, 1.06, 15.27], [1.4, 1.89, 15.81], [4.2, 1.89, 15.81], [0.0, 4.4, 15.86], [2.8, 6.96, 15.86], [5.6, 7.08, 16.58], [2.8, 4.28, 16.58], [2.8, 0.49, 18.52], [0.0, 3.3, 18.52], [2.8, 3.18, 19.24], [0.0, 0.61, 19.24], [1.4, 5.68, 19.29], [4.2, 5.68, 19.29], [2.8, 4.85, 19.83], [0.0, 6.51, 19.83], [2.8, 2.72, 20.95], [5.6, 1.06, 20.95], [4.2, 1.89, 21.5], [1.4, 1.89, 21.5], [2.8, 4.4, 21.55], [0.0, 6.96, 21.55], [2.8, 7.08, 22.26], [5.6, 4.28, 22.26], [5.6, 0.53, 24.1], [2.8, 3.28, 24.15], [5.6, 3.08, 25.12], [2.8, 0.71, 25.11], [4.2, 5.67, 24.94], [1.4, 5.68, 24.94], [5.6, 4.81, 25.52], [2.8, 6.54, 25.51], [5.6, 2.77, 26.9], [2.8, 1.03, 26.9], [1.4, 1.92, 27.55], [4.19, 1.92, 27.55], [5.6, 4.48, 27.25], [2.8, 6.89, 27.22], [5.6, 7.16, 27.4], [2.8, 4.22, 27.62], [2.8, 7.94, 7.16], [0.0, 11.01, 7.15], [2.8, 10.71, 7.87], [5.6, 8.24, 7.87], [1.4, 13.26, 7.96], [4.2, 13.26, 7.95], [2.8, 12.39, 8.43], [0.0, 14.13, 8.43], [2.8, 10.29, 9.6], [0.0, 8.66, 9.59], [4.2, 9.47, 10.16], [1.4, 9.48, 10.16], [2.8, 11.97, 10.17], [0.0, 14.56, 10.16], [2.8, 14.63, 10.89], [0.0, 11.89, 10.89], [0.0, 8.07, 12.84], [2.8, 10.87, 12.84], [0.0, 10.75, 13.55], [2.8, 8.19, 13.55], [4.2, 13.25, 13.6], [1.4, 13.25, 13.6], [0.0, 12.42, 14.15], [2.8, 14.09, 14.15], [5.6, 10.3, 15.27], [2.8, 8.64, 15.27], [1.4, 9.47, 15.81], [4.2, 9.47, 15.81], [0.0, 11.97, 15.86], [2.8, 14.54, 15.86], [5.6, 14.66, 16.58], [2.8, 11.85, 16.58], [2.8, 8.07, 18.52], [0.0, 10.87, 18.52], [2.8, 10.75, 19.24], [0.0, 8.19, 19.24], [1.4, 13.25, 19.29], [4.2, 13.25, 19.29], [2.8, 12.42, 19.83], [0.0, 14.09, 19.83], [2.8, 10.3, 20.95], [5.6, 8.64, 20.95], [4.2, 9.47, 21.5], [1.4, 9.47, 21.5], [2.8, 11.97, 21.55], [0.0, 14.54, 21.55], [2.8, 14.66, 22.26], [5.6, 11.85, 22.26], [5.6, 8.1, 24.1], [2.8, 10.85, 24.15], [5.6, 10.65, 25.12], [2.8, 8.28, 25.1], [4.2, 13.25, 24.94], [1.4, 13.25, 24.94], [5.6, 12.39, 25.52], [2.8, 14.11, 25.51], [5.6, 10.35, 26.9], [2.8, 8.6, 26.9], [1.4, 9.49, 27.55], [4.19, 9.49, 27.55], [5.6, 12.05, 27.25], [2.8, 14.47, 27.22], [5.6, 14.74, 27.4], [2.8, 11.8, 27.62], [2.8, 0.59, 43.24], [0.0, 0.6, 43.25], [1.4, 2.04, 42.82], [5.6, 5.99, 42.81], [2.8, 5.99, 42.82], [4.2, 2.05, 42.81], [2.8, 3.81, 42.77], [0.0, 3.82, 42.76], [1.4, 6.53, 41.33], [4.2, 6.54, 41.33], [4.19, 4.41, 41.3], [5.58, 0.65, 41.14], [2.82, 0.65, 41.13], [1.41, 4.4, 41.3], [1.4, 2.25, 40.78], [4.2, 2.26, 40.76], [2.8, 4.72, 39.59], [5.6, 4.7, 39.6], [1.38, 6.29, 39.13], [2.77, 2.59, 39.09], [0.03, 2.58, 39.09], [4.21, 6.31, 39.14], [5.6, 0.41, 38.97], [2.8, 0.42, 38.95], [4.2, 3.18, 37.58], [1.4, 3.23, 37.55], [1.38, 1.06, 37.47], [5.54, 4.87, 37.43], [2.85, 4.87, 37.43], [4.22, 1.03, 37.46], [1.4, 6.43, 37.01], [4.2, 6.5, 36.98], [5.6, 1.39, 35.82], [2.8, 1.38, 35.83], [4.18, 2.97, 35.38], [2.76, 6.82, 35.35], [0.04, 6.82, 35.36], [1.41, 3.01, 35.39], [5.59, 4.66, 35.24], [2.81, 4.67, 35.23], [1.4, 15.02, 33.89], [4.19, 15.05, 33.86], [1.4, 5.29, 33.72], [2.76, 1.57, 33.68], [0.04, 1.56, 33.68], [4.19, 5.28, 33.73], [4.2, 3.13, 33.21], [1.4, 3.16, 33.2], [5.6, 5.61, 32.1], [2.8, 5.62, 32.09], [1.36, 14.82, 31.71], [5.59, 3.41, 31.51], [2.81, 3.43, 31.48], [1.37, 7.25, 31.7], [2.79, 1.34, 31.39], [5.6, 1.34, 31.39], [1.4, 4.04, 30.08], [4.2, 4.04, 30.07], [4.2, 1.86, 29.84], [2.8, 5.92, 30.03], [0.0, 5.71, 30.06], [1.39, 1.86, 29.84], [4.22, 7.27, 29.67], [4.22, 14.85, 29.67], [5.6, 8.17, 43.24], [2.8, 8.17, 43.25], [4.2, 9.62, 42.82], [2.8, 13.56, 42.81], [0.0, 13.57, 42.82], [1.4, 9.62, 42.81], [0.0, 11.39, 42.77], [2.8, 11.39, 42.76], [4.2, 14.1, 41.33], [1.4, 14.12, 41.33], [1.39, 11.98, 41.3], [2.78, 8.23, 41.14], [0.02, 8.23, 41.13], [4.21, 11.98, 41.3], [4.2, 9.82, 40.78], [1.4, 9.84, 40.76], [0.0, 12.29, 39.59], [2.8, 12.27, 39.6], [4.18, 13.87, 39.13], [5.57, 10.16, 39.09], [2.83, 10.16, 39.09], [1.41, 13.89, 39.14], [2.8, 7.98, 38.97], [5.6, 8.0, 38.95], [1.4, 10.75, 37.58], [4.2, 10.8, 37.55], [4.18, 8.63, 37.47], [2.74, 12.44, 37.43], [0.05, 12.45, 37.43], [1.42, 8.6, 37.46], [4.2, 14.01, 37.01], [1.4, 14.08, 36.98], [2.8, 8.97, 35.82], [5.6, 8.95, 35.83], [1.38, 10.55, 35.38], [5.56, 14.4, 35.35], [2.84, 14.4, 35.36], [4.21, 10.58, 35.39], [2.79, 12.23, 35.24], [0.01, 12.24, 35.23], [4.2, 7.44, 33.89], [1.4, 7.48, 33.86], [4.16, 12.86, 33.72], [5.56, 9.13, 33.68], [2.84, 9.14, 33.68], [1.44, 12.86, 33.73], [1.4, 10.7, 33.21], [4.19, 10.74, 33.2], [2.8, 13.2, 32.08], [0.0, 13.18, 32.11], [4.23, 7.25, 31.71], [2.78, 11.0, 31.48], [0.01, 10.99, 31.51], [4.23, 14.83, 31.7], [5.6, 8.91, 31.39], [2.8, 8.91, 31.39], [4.2, 11.61, 30.08], [1.4, 11.62, 30.06], [1.39, 9.43, 29.84], [5.6, 13.28, 30.06], [2.8, 13.5, 30.03], [4.2, 9.43, 29.84], [1.37, 14.85, 29.67], [1.37, 7.27, 29.67]], "relaxed_positions_A": [[2.8, 0.37, 7.16], [0.0, 3.43, 7.15], [2.8, 3.13, 7.87], [5.6, 0.67, 7.87], [1.4, 5.69, 7.96], [4.2, 5.69, 7.95], [2.8, 4.82, 8.43], [0.0, 6.56, 8.43], [2.8, 2.72, 9.6], [0.0, 1.09, 9.59], [4.2, 1.9, 10.16], [1.4, 1.9, 10.16], [2.8, 4.39, 10.17], [0.0, 6.99, 10.16], [2.8, 7.06, 10.89], [0.0, 4.32, 10.89], [0.0, 0.49, 12.84], [2.8, 3.3, 12.84], [0.0, 3.18, 13.55], [2.8, 0.61, 13.55], [4.2, 5.68, 13.6], [1.4, 5.68, 13.6], [0.0, 4.85, 14.15], [2.8, 6.51, 14.15], [5.6, 2.72, 15.27], [2.8, 1.06, 15.27], [1.4, 1.89, 15.81], [4.2, 1.89, 15.81], [0.0, 4.4, 15.86], [2.8, 6.96, 15.86], [5.6, 7.08, 16.58], [2.8, 4.28, 16.58], [2.8, 0.49, 18.52], [0.0, 3.3, 18.52], [2.8, 3.18, 19.24], [0.0, 0.61, 19.24], [1.4, 5.68, 19.29], [4.2, 5.68, 19.29], [2.8, 4.85, 19.83], [0.0, 6.51, 19.83], [2.8, 2.72, 20.95], [5.6, 1.06, 20.95], [4.2, 1.89, 21.5], [1.4, 1.89, 21.5], [2.8, 4.4, 21.55], [0.0, 6.96, 21.55], [2.8, 7.08, 22.26], [5.6, 4.28, 22.26], [5.6, 0.53, 24.15], [2.8, 3.3, 24.19], [5.6, 3.12, 25.08], [2.8, 0.72, 25.04], [4.2, 5.7, 24.91], [1.4, 5.7, 24.91], [5.6, 4.85, 25.51], [2.8, 6.56, 25.49], [5.6, 2.79, 26.87], [2.8, 1.05, 26.85], [1.41, 1.94, 27.47], [4.19, 1.93, 27.48], [5.6, 4.49, 27.24], [2.8, 6.92, 27.18], [5.59, 7.18, 27.48], [2.8, 4.24, 27.68], [2.8, 7.94, 7.16], [0.0, 11.01, 7.15], [2.8, 10.71, 7.87], [5.6, 8.24, 7.87], [1.4, 13.26, 7.96], [4.2, 13.26, 7.95], [2.8, 12.39, 8.43], [0.0, 14.13, 8.43], [2.8, 10.29, 9.6], [0.0, 8.66, 9.59], [4.2, 9.47, 10.16], [1.4, 9.48, 10.16], [2.8, 11.97, 10.17], [0.0, 14.56, 10.16], [2.8, 14.63, 10.89], [0.0, 11.89, 10.89], [0.0, 8.07, 12.84], [2.8, 10.87, 12.84], [0.0, 10.75, 13.55], [2.8, 8.19, 13.55], [4.2, 13.25, 13.6], [1.4, 13.25, 13.6], [0.0, 12.42, 14.15], [2.8, 14.09, 14.15], [5.6, 10.3, 15.27], [2.8, 8.64, 15.27], [1.4, 9.47, 15.81], [4.2, 9.47, 15.81], [0.0, 11.97, 15.86], [2.8, 14.54, 15.86], [5.6, 14.66, 16.58], [2.8, 11.85, 16.58], [2.8, 8.07, 18.52], [0.0, 10.87, 18.52], [2.8, 10.75, 19.24], [0.0, 8.19, 19.24], [1.4, 13.25, 19.29], [4.2, 13.25, 19.29], [2.8, 12.42, 19.83], [0.0, 14.09, 19.83], [2.8, 10.3, 20.95], [5.6, 8.64, 20.95], [4.2, 9.47, 21.5], [1.4, 9.47, 21.5], [2.8, 11.97, 21.55], [0.0, 14.54, 21.55], [2.8, 14.66, 22.26], [5.6, 11.85, 22.26], [5.6, 8.11, 24.15], [2.8, 10.88, 24.19], [5.6, 10.69, 25.08], [2.8, 8.29, 25.04], [4.2, 13.27, 24.91], [1.4, 13.27, 24.91], [5.6, 12.42, 25.51], [2.8, 14.13, 25.49], [5.6, 10.36, 26.87], [2.8, 8.62, 26.85], [1.4, 9.51, 27.48], [4.19, 9.51, 27.47], [5.59, 12.07, 27.24], [2.8, 14.49, 27.18], [5.6, 14.76, 27.48], [2.8, 11.82, 27.67], [2.8, 0.56, 43.33], [0.01, 0.56, 43.34], [1.41, 2.01, 42.91], [5.6, 5.96, 42.9], [2.81, 5.96, 42.9], [4.2, 2.02, 42.9], [2.8, 3.78, 42.86], [0.01, 3.78, 42.85], [1.4, 6.5, 41.42], [4.2, 6.51, 41.42], [4.2, 4.38, 41.39], [5.59, 0.62, 41.23], [2.82, 0.62, 41.22], [1.41, 4.37, 41.39], [1.4, 2.21, 40.87], [4.2, 2.23, 40.85], [2.8, 4.68, 39.68], [5.6, 4.67, 39.69], [1.38, 6.26, 39.22], [2.77, 2.55, 39.18], [0.03, 2.55, 39.18], [4.22, 6.28, 39.23], [5.6, 0.37, 39.06], [2.8, 0.39, 39.04], [4.2, 3.14, 37.67], [1.4, 3.19, 37.64], [1.38, 1.03, 37.56], [5.55, 4.83, 37.52], [2.86, 4.84, 37.52], [4.22, 1.0, 37.55], [1.4, 6.4, 37.1], [4.2, 6.47, 37.06], [5.6, 1.36, 35.9], [2.8, 1.35, 35.92], [4.19, 2.94, 35.47], [2.76, 6.79, 35.44], [0.04, 6.79, 35.45], [1.42, 2.98, 35.48], [5.59, 4.62, 35.33], [2.81, 4.64, 35.32], [1.41, 14.96, 33.96], [4.19, 15.01, 33.93], [1.38, 5.25, 33.8], [2.73, 1.49, 33.76], [0.07, 1.49, 33.77], [4.23, 5.25, 33.8], [4.2, 3.05, 33.33], [1.4, 3.11, 33.29], [5.59, 5.56, 32.18], [2.81, 5.62, 32.21], [1.33, 14.79, 31.76], [5.53, 3.37, 31.65], [2.86, 3.38, 31.63], [1.33, 7.21, 31.76], [2.8, 1.29, 31.47], [5.6, 1.32, 31.49], [1.41, 3.97, 30.17], [4.19, 3.99, 30.11], [4.2, 1.83, 29.89], [2.79, 5.83, 30.16], [0.02, 5.62, 30.13], [1.4, 1.83, 29.9], [4.22, 7.18, 29.72], [4.22, 14.77, 29.71], [5.6, 8.13, 43.33], [2.81, 8.14, 43.34], [4.2, 9.58, 42.91], [2.8, 13.53, 42.9], [0.01, 13.53, 42.9], [1.4, 9.59, 42.9], [0.01, 11.36, 42.86], [2.81, 11.36, 42.85], [4.2, 14.07, 41.42], [1.4, 14.08, 41.42], [1.4, 11.95, 41.39], [2.79, 8.19, 41.23], [0.02, 8.19, 41.22], [4.21, 11.94, 41.39], [4.2, 9.79, 40.87], [1.4, 9.81, 40.85], [0.0, 12.26, 39.68], [2.8, 12.24, 39.69], [4.18, 13.84, 39.22], [5.57, 10.13, 39.18], [2.83, 10.13, 39.18], [1.42, 13.85, 39.23], [2.8, 7.95, 39.06], [5.6, 7.96, 39.04], [1.4, 10.72, 37.67], [4.2, 10.77, 37.64], [4.18, 8.6, 37.56], [2.75, 12.41, 37.52], [0.06, 12.41, 37.52], [1.42, 8.57, 37.55], [4.2, 13.97, 37.1], [1.4, 14.04, 37.06], [2.8, 8.93, 35.9], [5.6, 8.92, 35.92], [1.39, 10.52, 35.47], [5.56, 14.36, 35.44], [2.84, 14.37, 35.45], [4.22, 10.55, 35.48], [2.79, 12.2, 35.33], [0.01, 12.21, 35.32], [4.21, 7.39, 33.97], [1.39, 7.44, 33.93], [4.16, 12.83, 33.8], [5.53, 9.06, 33.77], [2.87, 9.06, 33.76], [1.45, 12.82, 33.8], [1.4, 10.63, 33.33], [4.19, 10.68, 33.29], [2.79, 13.18, 32.18], [0.01, 13.15, 32.21], [4.26, 7.21, 31.76], [2.73, 10.95, 31.63], [0.07, 10.95, 31.66], [4.27, 14.78, 31.76], [5.59, 8.9, 31.49], [2.8, 8.87, 31.47], [4.18, 11.54, 30.17], [1.41, 11.57, 30.11], [1.4, 9.4, 29.89], [5.58, 13.19, 30.14], [2.81, 13.4, 30.16], [4.19, 9.41, 29.9], [1.38, 14.76, 29.72], [1.38, 7.2, 29.71]], "largest_force_eV_per_A": 0.072}, "notes_on_the_results": {"warnings": ["The slab of BaSiN₂ carries a field, by which its levels are put 0.72 eV lower at the interface than in its middle. The values are less sure for that.", "Alone, the slab of BaSiN₂ has states deep in its gap, as a face that isn't fully reconstructed does. Its bare levels, the dipole and the work may therefore be far from a real surface's, and so may the line-up where the crystals hardly bond."]}, "run_times": ["structure search with the learned potential PET-MAD and D3 (256 atoms): 643 s on 16 vCPUs (AMD EPYC).", "r²SCAN+rVV10 potentials and edges of a bulk crystal in our DFT code (16 atoms): 5 s on 16 vCPUs (AMD EPYC).", "HSE06 band edges of a bulk crystal in our DFT code (16 atoms): 11 s on 16 vCPUs (Intel Xeon).", "r²SCAN+rVV10 relaxation of a slab in our DFT code, 3 runs (256 atoms): 15,850 to 23,756 s each on 16 vCPUs (Intel Xeon).", "r²SCAN+rVV10 single point of a slab in our DFT code (256 atoms): 1,320 s on 60 vCPUs (Intel Xeon).", "r²SCAN+rVV10 relaxation of a slab in our DFT code, 2 runs (128 atoms): 190 to 621 s each on 16 vCPUs (Intel Xeon).", "r²SCAN+rVV10 single point of a slab in our DFT code, 2 runs (128 atoms): 190 to 240 s each on 16 vCPUs (Intel Xeon)."]}